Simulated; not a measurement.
{"material": "Fm-3m Pt(111) on P6₃mc InN(0001)A", "family": "metals on semiconductors and insulators", "design": {"substrate": "InN", "film": "Pt", "fit": 1}, "method": "One abrupt interface between two stoichiometric slabs in vacuum, at 0 K, with the film strained to the substrate. Each crystal was relaxed beforehand in r²SCAN+rVV10 in VASP. The learned potential PET-MAD ranked its faces and endings, and with D3 chose the arrangement, and but for a ferromagnet set the film's thinning and inner displacements and each slab's far face, which DFT holds as they are. r²SCAN+rVV10 in our DFT code (PAW, 480 eV, dipole correction) relaxed up to 6 Å on each side of the interface, and the same atoms of each slab alone, for up to three pairs of endings. The values are those of the pair with the highest work of separation less what its two cuts cost in the potential. Band edges are those of the unstrained bulk crystals in HSE06, plus any spin–orbit shift from r²SCAN in VASP, lined up by the atoms' potentials in each slab's middle, and followed to the interface along any field there.", "check_against_measurements": {"summary": "The barriers were compared with published measurements on 249 pairs, whatever face was measured and with a pair's two barriers related by its measured gap, and were 0.45 eV off for electrons and 0.53 for holes (root mean square), with the largest misses on wide gaps. Their differences between two substrates under one metal beat predicting none, though for electrons only narrowly without the gaps of over 5 eV, but those between two metals on one substrate didn't: they were 0.44 eV off against 0.38, though 70% of those measured at 0.2 eV or more had the right sign. The works were compared with those of 62 pairs, mostly from liquid drops on ceramics or glass and then raised by 28% (the median by which the solid metals' calculated surface energies exceed their liquids' measured surface tensions), and were 0.76 J/m² too high on average, most of all on nitrides, SiC and diamond, and their differences were worse than predicting none (1.04 against 0.54 J/m²). The dipole is unchecked. Where two metals' barriers were calculated to differ by 0.65 eV or more, the measured difference was typically a third of that, so a ranking of metals is the calculation's, and may not hold in real contacts. The 25 electron barriers that were calculated at 0.6 eV or less, with 1.5 eV or more for holes, were 0.5 eV too low on average. About a fifth of the library was added after this comparison: most of its magnets, ordered alloys and semimetals, every crystal of over 24 atoms, and those with Pr, Nd or a noble gas. Eleven electron barriers with those metals, seven of them Cr's, were then 0.77 eV off, or 0.43 without Cr on BN, which was 2.2 eV too low. Three more were stopped unfinished.", "properties": {"electron barrier": {"bar": "missed, with an error in a change of substrate of 0.63 eV, against a bar of 0.40 and 1.31 for predicting no change", "least_change_taken_as_resolved": "0.65 eV"}, "hole barrier": {"bar": "missed, with an error in a change of substrate of 0.80 eV, against a bar of 0.40 and 1.71 for predicting no change", "least_change_taken_as_resolved": "0.8 eV"}}, "failed": {"a barrier's change between two metals on one substrate": "an error of 0.44 eV, against a bar of 0.40 and 0.38 for predicting no change", "work of separation": "an error in a change of 1.04 J/m², against a bar of 0.45 and 0.54 for predicting no change"}}, "known_limit": "Against measurements of liquid metals on crystals with a gap, this method's works of separation did worse than predicting no change. They are those of ideal, clean faces, and can be many times the measured ones, above all on diamond, SiC and nitrides. Where a line on other endings gives only their values, their warnings weren't printed. Such an ending may have a field, charge in its bands, next to no gap or rearranged atoms, as about half of those in a test of junctions did.", "warnings": ["Nothing tests whether the two crystals would react, or whether this interface could be grown. Other faces, endings or oxygen contents can give very different values."], "caution": "Some of these results are doubtful; see the notes after them.", "substrate": {"formula": "InN", "space_group": "P6_3mc", "lattice_lengths_A": [3.54, 3.54, 5.723], "face": "(0001)A", "cells_in_the_ending": 4, "outer_planes_before_relaxing": "N, In₄ at 2.2 Å, N₄ at 2.9 Å", "hse06_gap_eV": 0.68, "spin_orbit_coupling_included": true, "bare_ionisation_energy_eV": 5.9, "bare_electron_affinity_eV": 5.21}, "film": {"formula": "Pt", "space_group": "Fm-3m", "lattice_lengths_A": [3.935, 3.935, 3.935], "face": "(111)", "cells_in_the_ending": 1, "outer_planes_before_relaxing": "Pt, Pt at 2.3 Å", "bare_work_function_eV": 5.76}, "fit": "7 cells of Pt(111) on 4 of InN(0001)A, with [12-3] along [11-20], in 43.4 Å² and 106 atoms; the film is strained by −3.8% and −3.8% in the plane and +5.2% along its normal", "values": {"electron_barrier_eV": -0.2, "hole_barrier_eV": 0.88, "work_of_separation_J_per_m2": 3.2, "shortest_distance_across_A": 1.96, "interface_dipole_eV": 0.75}, "standard_errors": {"electron_barrier_eV": 0.2, "hole_barrier_eV": 0.2}, "definitions": {"electron_barrier_eV": "The substrate's conduction edge less the Fermi level.", "hole_barrier_eV": "The Fermi level less the substrate's valence edge.", "work_of_separation_J_per_m2": "The energy to part the interface into two relaxed slabs, with the film still strained.", "shortest_distance_across_A": "The shortest distance between an atom of the substrate and one of the film.", "interface_dipole_eV": "How far joining raises the film's levels against the substrate's, from where a common vacuum level puts them.", "standard_errors": "Rough allowances for tied endings, a field in a slab or charge in r²SCAN's bands. They aren't statistical, and leave out the method's own error."}, "search": ["the learned potential PET-MAD, with D3's dispersion, relaxed 32 placings of 2 pairs of endings, and has a work of separation of 2.95 J/m² for this one", "InN(0001)A is made neutral by a partly filled outer plane, and ends, before relaxing and in 4 cells of its face, in N, In₄ at 2.2 Å, N₄ at 2.9 Å"], "other_endings": ["in the same DFT with InN ending in In₃, N₄ at 0.7 Å, In₄ at 2.9 Å, which ranks 1.35 J/m² behind: electron barrier −0.52 eV, hole barrier 1.21 eV, dipole +2.51 eV and work of separation 2.14 J/m²"], "bonding": "shortest distance across 1.96 Å (Pt–N, the film's atom first); contacts within 1.17 times their covalent radii and 0.7 Å of both atoms' shortest: Pt–N 6.9 per nm² at 1.96 Å, Pt–In 13.8 per nm² at 2.73–3.07 Å", "structure": {"cell_A": [[7.081, 0.0, 0.0], [-3.54, 6.132, 0.0], [0.0, 0.0, 50.4]], "symbols": "N N N In In In In N N N N In In In In N N N N In In In In N N N N In In In In N N N N In In In In N N N N In In In In N N N N In In In In N N N N In In In In N Pt Pt Pt Pt Pt Pt Pt Pt Pt Pt Pt Pt Pt Pt Pt Pt Pt Pt Pt Pt Pt Pt Pt Pt Pt Pt Pt Pt Pt Pt Pt Pt Pt Pt Pt Pt Pt Pt Pt Pt Pt Pt", "substrate_atoms": 64, "positions_from_the_learned_potential_A": [[1.8, 5.08, 7.5], [3.54, 2.08, 7.49], [-1.8, 5.09, 7.5], [5.12, 0.9, 8.11], [3.54, 4.08, 8.08], [1.97, 0.91, 8.11], [-0.0, 4.3, 8.11], [5.32, 1.03, 10.27], [3.54, 4.09, 10.3], [1.76, 1.03, 10.27], [0.0, 4.07, 10.27], [1.79, 5.1, 10.95], [3.54, 2.06, 10.95], [-1.79, 5.1, 10.95], [0.0, 2.04, 10.97], [1.77, 5.11, 13.12], [3.54, 2.04, 13.12], [-1.77, 5.11, 13.12], [-0.0, 2.04, 13.12], [5.31, 1.02, 13.81], [3.54, 4.09, 13.81], [1.77, 1.02, 13.81], [-0.0, 4.09, 13.81], [5.31, 1.02, 15.98], [3.54, 4.09, 15.98], [1.77, 1.02, 15.98], [-0.0, 4.09, 15.98], [1.77, 5.11, 16.67], [3.54, 2.04, 16.67], [-1.77, 5.11, 16.67], [-0.0, 2.04, 16.67], [1.77, 5.11, 18.84], [3.54, 2.04, 18.84], [-1.77, 5.11, 18.84], [-0.0, 2.04, 18.84], [5.31, 1.02, 19.53], [3.54, 4.09, 19.53], [1.77, 1.02, 19.53], [-0.0, 4.09, 19.53], [5.31, 1.02, 21.7], [3.54, 4.09, 21.7], [1.77, 1.02, 21.7], [-0.0, 4.09, 21.7], [1.77, 5.11, 22.4], [3.54, 2.04, 22.4], [-1.77, 5.11, 22.4], [-0.0, 2.04, 22.4], [1.78, 5.1, 24.55], [3.55, 2.06, 24.55], [-1.79, 5.11, 24.55], [0.0, 2.04, 24.59], [5.28, 1.0, 25.22], [3.54, 4.09, 25.3], [1.8, 1.01, 25.22], [-0.01, 4.12, 25.22], [5.28, 0.97, 27.38], [3.54, 4.09, 27.47], [1.83, 1.01, 27.38], [-0.02, 4.14, 27.38], [1.74, 5.1, 28.23], [3.56, 2.03, 28.22], [-1.77, 5.14, 28.22], [0.0, 2.04, 27.74], [0.02, 2.04, 29.88], [0.07, 2.01, 42.91], [0.58, 0.55, 40.48], [-0.43, 3.47, 38.1], [0.05, 2.03, 35.77], [0.53, 0.57, 33.4], [1.6, 1.73, 31.0], [-1.95, 3.76, 42.91], [5.64, 2.3, 40.48], [-2.45, 5.23, 38.1], [-1.98, 3.78, 35.73], [5.57, 2.33, 33.4], [-0.52, 3.56, 31.0], [4.62, 1.13, 42.91], [1.59, 5.8, 40.48], [4.12, 2.6, 38.1], [4.6, 1.14, 35.72], [1.53, 5.84, 33.28], [6.04, 0.82, 30.99], [3.11, 5.51, 42.91], [3.62, 4.05, 40.48], [6.15, 0.85, 38.1], [3.08, 5.53, 35.73], [3.56, 4.08, 33.3], [-2.51, 5.24, 30.83], [2.6, 2.88, 42.91], [3.11, 1.42, 40.48], [2.1, 4.35, 38.1], [2.58, 2.9, 35.72], [3.06, 1.45, 33.28], [4.05, 2.62, 30.83], [2.1, 0.26, 42.91], [-0.94, 4.93, 40.48], [1.6, 1.72, 38.1], [2.07, 0.28, 35.72], [-0.99, 4.96, 33.28], [0.01, 6.12, 30.55], [0.58, 4.64, 42.91], [1.09, 3.18, 40.48], [0.08, 6.1, 38.1], [0.55, 4.66, 35.72], [1.04, 3.22, 33.4], [2.04, 4.38, 30.83]], "relaxed_positions_A": [[1.8, 5.08, 7.5], [3.54, 2.08, 7.49], [-1.8, 5.09, 7.5], [5.12, 0.9, 8.11], [3.54, 4.08, 8.08], [1.97, 0.91, 8.11], [-0.0, 4.3, 8.11], [5.32, 1.03, 10.27], [3.54, 4.09, 10.3], [1.76, 1.03, 10.27], [0.0, 4.07, 10.27], [1.79, 5.1, 10.95], [3.54, 2.06, 10.95], [-1.79, 5.1, 10.95], [0.0, 2.04, 10.97], [1.77, 5.11, 13.12], [3.54, 2.04, 13.12], [-1.77, 5.11, 13.12], [0.0, 2.04, 13.12], [5.31, 1.02, 13.81], [3.54, 4.09, 13.81], [1.77, 1.02, 13.81], [0.0, 4.09, 13.81], [5.31, 1.02, 15.98], [3.54, 4.09, 15.98], [1.77, 1.02, 15.98], [0.0, 4.09, 15.98], [1.77, 5.11, 16.67], [3.54, 2.04, 16.67], [-1.77, 5.11, 16.67], [0.0, 2.04, 16.67], [1.77, 5.11, 18.84], [3.54, 2.04, 18.84], [-1.77, 5.11, 18.84], [0.0, 2.04, 18.84], [5.31, 1.02, 19.53], [3.54, 4.09, 19.53], [1.77, 1.02, 19.53], [0.0, 4.09, 19.53], [5.31, 1.02, 21.7], [3.54, 4.09, 21.7], [1.77, 1.02, 21.7], [0.0, 4.09, 21.7], [1.77, 5.11, 22.4], [3.54, 2.04, 22.4], [-1.77, 5.11, 22.4], [0.0, 2.04, 22.4], [1.78, 5.1, 24.55], [3.55, 2.06, 24.55], [-1.79, 5.1, 24.55], [0.0, 2.04, 24.59], [5.28, 1.0, 25.22], [3.54, 4.09, 25.3], [1.8, 1.01, 25.22], [-0.0, 4.12, 25.22], [5.28, 0.98, 27.39], [3.54, 4.09, 27.48], [1.83, 1.01, 27.39], [-0.02, 4.14, 27.39], [1.75, 5.11, 28.23], [3.56, 2.03, 28.23], [-1.76, 5.13, 28.23], [0.0, 2.04, 27.76], [0.02, 2.04, 29.9], [0.05, 2.0, 42.91], [0.56, 0.54, 40.48], [-0.45, 3.47, 38.1], [0.05, 2.02, 35.78], [0.53, 0.57, 33.41], [1.59, 1.74, 31.03], [-1.97, 3.75, 42.91], [5.62, 2.29, 40.48], [-2.47, 5.22, 38.1], [-1.97, 3.78, 35.73], [5.57, 2.33, 33.4], [-0.51, 3.56, 31.03], [4.61, 1.12, 42.91], [1.58, 5.8, 40.48], [4.11, 2.59, 38.1], [4.6, 1.14, 35.72], [1.52, 5.83, 33.3], [6.04, 0.83, 31.02], [3.09, 5.5, 42.91], [3.6, 4.04, 40.48], [6.13, 0.84, 38.1], [3.08, 5.52, 35.73], [3.56, 4.08, 33.31], [-2.5, 5.23, 30.86], [2.58, 2.88, 42.91], [3.09, 1.42, 40.48], [2.08, 4.34, 38.1], [2.59, 2.9, 35.73], [3.06, 1.44, 33.3], [4.03, 2.63, 30.85], [2.08, 0.25, 42.91], [-0.95, 4.92, 40.48], [1.58, 1.71, 38.1], [2.08, 0.28, 35.73], [-0.99, 4.97, 33.3], [0.01, 6.13, 30.53], [0.56, 4.63, 42.91], [1.07, 3.17, 40.48], [0.06, 6.09, 38.1], [0.55, 4.65, 35.73], [1.03, 3.22, 33.41], [2.05, 4.4, 30.85]], "largest_force_eV_per_A": 0.03}, "notes_on_the_results": {"warnings": ["Alone, the slab of InN has states deep in its gap, as a face that isn't fully reconstructed does. Its bare levels, the dipole and the work may therefore be far from a real surface's.", "r²SCAN all but closes InN's gap, so its edges are less sure.", "The Fermi level has reached r²SCAN's own conduction band, whose carriers hold it back, so the barriers are less sure. The edges are read just behind the relaxed atoms.", "A negative barrier's size isn't reliable, since the edges were corrected after the charge had settled, and the k-mesh misses the band's extremum. It means that there is little or no barrier, and that the other is about the gap."]}, "run_times": ["structure search with the learned potential PET-MAD and D3 (106 atoms): 286 s on 16 vCPUs (AMD EPYC).", "r²SCAN+rVV10 potentials and edges of a bulk crystal in our DFT code (4 atoms): 4 s on 16 vCPUs (AMD EPYC).", "HSE06 band edges of a bulk crystal in our DFT code (4 atoms): 6 s on 16 vCPUs (AMD EPYC).", "r²SCAN+rVV10 relaxation of a slab in our DFT code, 5 runs (42 to 106 atoms): 72 to 461 s each on 16 vCPUs (AMD EPYC, Intel Xeon).", "r²SCAN+rVV10 single point of a slab in our DFT code, 5 runs (42 to 106 atoms): 71 to 546 s each on 16 vCPUs (AMD EPYC, Intel Xeon)."]}